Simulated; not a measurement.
{"formula": "Na2ZrBr6", "space_group": "P-31m", "property": "band gap", "method": {"name": "HSE06, without phonons or spin–orbit coupling, but for the values that name the coupling", "program": "dft", "known_error": "In our tests on 150 semiconductors to which it gave 1 to 4 eV, HSE06 missed the measured gap by 0.3 eV on average, and was up to about 1 eV too narrow in ionic ones."}, "notes": ["The change that spin–orbit coupling makes to the gap is from HSE06 made self-consistent with it.", "In our tests on 16 gaps under 4 eV, HSE06 with the coupling was 0.2 eV narrower than measured on average, and it can be 1 eV narrower in an ionic crystal."], "values": {"band_gap_eV": 3.85, "gap_type": "indirect, but nearly direct", "valence_top_at": "Γ", "conduction_bottom_at": "L", "least_direct_gap_eV": 3.88, "least_direct_gap_at": "Γ", "band_gap_with_spin_orbit_eV": 3.73, "gap_type_with_spin_orbit": "indirect", "least_direct_gap_with_spin_orbit_eV": 3.76}, "structure": {"cell": {"a": 7.079, "c": 6.291}, "sites": [["Na", "2c", "1/3", "2/3", 0], ["Zr", "1a", 0, 0, 0], ["Br", "6k", 0.3031, 0, 0.2453]], "relaxed_in": "r²SCAN+rVV10", "starting_structure": "a guess, made by putting other elements into another crystal's structure, and relaxing or resizing it with learned potentials"}, "ground_state": {"method": "r²SCAN+rVV10", "program": "dft", "energy_above_hull_meV_per_atom": 0, "band_gap_eV": 3.11, "magnetic_order": "none"}, "run_times": {"this_property": ["HSE06 single point with band energies (9 atoms, 3×3×3 k-mesh, bands at 6 k-points): 17 s on 16 vCPUs (Intel Xeon).", "r²SCAN+SOC single point with band energies (9 atoms, 36 k-points, with a search for the band edges over many further k-points): 6 s on 16 vCPUs (Intel Xeon).", "HSE06+SOC single point with band energies (9 atoms, 3×3×3 k-mesh, bands at 1 k-point): 46 s on 16 vCPUs (Intel Xeon).", "r²SCAN single point, 2 runs (9 atoms): 7 s (4×4×4 k-mesh) and 14 s (150 k-points) on 4 vCPUs (Intel Xeon).", "r²SCAN single point with band energies, 2 runs (9 atoms, 4×4×4 k-mesh): 13 s (bands at 21 k-points) and 20 s (bands at 49 k-points) on 4 vCPUs (Intel Xeon).", "Together these used 22 vCPU-minutes."]}}